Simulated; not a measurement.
{"reaction": "Ru(C2H5)Cp(CO)2 + Si(OH)(OSiH3)3 → Ru(C2H5)(OH)(CO)2 + Si(OSiH3)3(cyclo[CHCHCHCHCH])", "site": "Si(OH)(OSiH3)3 stands for a lone silanol. The surface is silica.", "what": "Exchange. It breaks Ru–C and Si–O, and makes Ru–O and Si–C.", "abbreviations": {"Cp": "cyclopentadienyl, C5H5"}, "about": "In area-selective deposition, unwanted growth often starts at a few sites or flaws of the surface that should stay bare. This is one first reaction at such a site, of a precursor, a fragment of one, an inhibitor, a co-reactant or a by-product. The second reactant is a small molecule that stands for one site of a surface, and its other groups only cap the bonds that would go on into the solid. It's free in the gas, so it lacks the solid's stiffness, crowding and neighbouring sites, and a cap that bends round and binds can set a value or a trend. Each molecule is taken as a monomer, though some dimerise, as many of Al's do. The entropies and rates are those of two free molecules, so they don't give a chance of sticking to a surface. The reaction was listed by rule, so the same pair may react faster in another way, and its molecules may never have been made. A complex may be held by a cap, and needn't be the lowest. Formulas show which atoms were joined at the start, and no multiple bonds.", "method": {"program": "PySCF 2.15.1, in Gaussian basis sets with density fitting. Elements beyond Kr have scalar-relativistic core potentials, and lighter ones no relativity.", "search": "The learned potential OrbMol-v2 searched each molecule's shapes, conformers and spins. It sought the path from random guesses with the bonds half made, and by drawing the free molecules together, and followed each saddle down on both sides. Isomers of one complex are taken to interconvert freely.", "structures": "The lowest few forms of each molecule and the lowest path's saddles were relaxed in ωB97X-D3(BJ), in def2-TZVP with def2-SVP on C and H. So were that path's intermediates, and the reactants' complex and the deepest one where the potential binds them by over 34 kJ/mol, in one whole spin. That functional also gave the harmonic vibrations (by finite differences), the dipoles, the Mayer bond orders and the Hirshfeld charges, whose free atoms are spherical, spin-restricted Hartree–Fock ones.", "energies": "Single points on those structures in def2-TZVPD, with no counterpoise correction. ωB97M-V is the main method, and each molecule has the spin that is lowest in it. Open shells are unrestricted, and so is a singlet saddle, pair's complex or molecule with a partly filled d shell, where ωB97X-D3(BJ) finds that lower. Those states were tested for stability only in that functional, from which the others start. The d⁰ molecules of Cr, Ru and Os were tested too, unless a doubt says otherwise, but are taken as open shells only where all four functionals prefer that by 8 kJ/mol or more, since exact exchange favours it. Other singlet molecules are restricted and untested. r²SCAN has no exact exchange, and usually puts barriers too low. Spin–orbit coupling is left out, but for the levels of free O, OH and halogen atoms, which are from separate first-order PBE0 runs in our DFT code.", "thermal_terms": "Ideal gases at 1 bar, of rigid rotors with unscaled harmonic vibrations, each in one conformer. The entropy of modes under about 100 cm⁻¹ is damped by Grimme's formula. All the methods share these terms.", "rates": "Transition-state theory from the free reactants over each saddle, with Eckart's tunnelling. That is in series with their meeting, as hard spheres 5 Å across, and with the products' parting, by detailed balance with such a meeting (or for a single product, with its falling apart at kT/h). They're forward rates, in the limit of high pressure, with any complex in a steady state. An error of 10 kJ/mol changes one eightfold at 300 °C. The shared entropies' error can be tenfold too, and isn't in the spread."}, "known_errors": ["Against measurements on small molecules, ωB97M-V missed three of our five marks. Its reaction enthalpies are off by 7 kJ/mol on average (8%) in 27 cases with no transition metal, which passed, and by 20 (24%) in 14 with one, which missed. Its 16 rates of abstraction are off threefold on average, which passed. Its 12 other rates are off twentyfold, and their changes between like cases by 106%, which missed. The worst are its only two of transition metals: Ti(NMe2)4 with NH3 is ten million times too slow, for no known reason, and Fe(CO)4 with H2, which changes spin, 20,000 times too fast. Its 20 activation energies are off by 7 kJ/mol (42%), which missed. In that order CCSD(T), which lacks that Ti case, is off by 6%, 16%, elevenfold, eightfold and 21%. Four more cases have no calculated rate. Nearly all the rates are of silanes and germanes, and none is of Mo, W, Ru, Rh or Ir, nor of an exchange between centres, a silylation, an addition to an oxo or a transfer of O.", "In 47 random cases with a rate, most of them small, a separate search from other random starts gave one over ten times higher in 1 (2%), by 300,000 times, and over ten times lower in 2.", "DFT refines only the potential's lowest saddle for a stage, unless that fails. ", "No site's model was checked against a measurement on a surface. So a small difference between two sites may be chance."], "molecules": {"Ru(C2H5)Cp(CO)2": {"spin": "singlet", "reacting_bonds": ["Ru–C 2.25 Å, order 0.38; summed over that group's 5 donor atoms, 1.82"], "charges_e": ["Ru +0.33"], "dipole_D": 2.94, "symmetry_number": 1}, "Si(OH)(OSiH3)3": {"spin": "singlet", "reacting_bonds": ["Si–O 1.63 Å, order 1.34"], "charges_e": ["Si +0.61"], "dipole_D": 0.85, "symmetry_number": 1}, "Ru(C2H5)(OH)(CO)2": {"spin": "singlet", "reacting_bonds": ["Ru–O 1.95 Å, order 0.82"], "charges_e": ["Ru +0.40"], "dipole_D": 1.57, "symmetry_number": 1}, "Si(OSiH3)3(cyclo[CHCHCHCHCH])": {"spin": "singlet", "reacting_bonds": ["Si–C 1.87 Å, order 0.98"], "charges_e": ["Si +0.56"], "dipole_D": 0.71, "symmetry_number": 1}}, "reaction_enthalpy_at_298_K_kJ_mol": {"ωB97M-V": 273.5, "PW6B95-D3(BJ)": 264.1, "PBE0-D3(BJ)": 256.7, "r²SCAN-D4": 247.4, "range": "26.1 kJ/mol, 10% of their mean size", "signs": "agree"}, "of_which_zero_point_kJ_mol": -3.9, "reaction_entropy_at_298_K_J_mol_K": -4.6, "ωB97M-V_reaction_free_energy_at_1_bar_kJ_mol": {"100 °C": 274.7, "200 °C": 274.3, "300 °C": 273.8, "400 °C": 273.1}, "paths": [{"whole_spin": "singlet", "tries": 396, "path": "The lowest that one search found. A lower one may exist.", "another_search": "Those tries were in two searches, and the other's path is 4.2 powers of ten slower at 300 °C in ωB97M-V.", "stages": [{"saddle_between": "the reactants' complex and an intermediate with both the old and the new bonds, by descents on the potential, whose saddle is like this one", "imaginary_mode_cm-1": "177i", "enthalpy_over_the_free_reactants_at_298_K_kJ_mol": {"ωB97M-V": 157.0, "PW6B95-D3(BJ)": 152.1, "PBE0-D3(BJ)": 149.2, "r²SCAN-D4": 137.3, "range": "19.7 kJ/mol, 13% of their mean size", "signs": "agree"}, "of_which_zero_point_kJ_mol": 4.3, "entropy_at_298_K_J_mol_K": -234.9, "parting": ["Ru–C 2.37 Å, order 0.33; summed over that group's 5 donor atoms, 0.96", "Si–O 1.70 Å, order 0.96"], "forming": ["Ru–O 2.14 Å, order 0.20", "Si–C 2.27 Å, order 0.45"], "charge_on_the_first_reactants_atoms_e": 0.14, "structure_Å": "Ru 0.00 0.00 0.00; C 1.81 -0.72 -0.76; H 1.96 -0.49 -1.83; H 2.64 -0.21 -0.23; C 1.89 -2.22 -0.52; H 1.82 -2.47 0.55; H 1.08 -2.76 -1.04; H 2.85 -2.63 -0.89; C -1.10 -0.85 2.84; H -1.25 -0.93 3.92; C -1.93 0.02 2.04; H -2.37 0.95 2.39; C -2.16 -0.58 0.80; H -2.86 -0.23 0.04; C -1.39 -1.82 0.76; H -1.42 -2.57 -0.03; C -0.79 -1.98 2.01; H -0.18 -2.83 2.31; C -0.73 -0.28 -1.67; O -1.14 -0.48 -2.72; C 0.53 1.68 -0.53; O 0.85 2.73 -0.86; O 1.09 0.27 1.82; H 1.96 0.66 1.69; Si 0.84 0.13 3.50; O -0.15 1.20 4.27; Si 0.24 2.69 4.84; H 0.77 3.55 3.76; H 1.23 2.62 5.95; H -1.01 3.29 5.37; O 2.31 0.93 3.80; Si 3.43 0.58 4.94; H 4.31 1.76 5.09; H 4.26 -0.59 4.53; H 2.80 0.27 6.25; O 1.21 -1.28 4.25; Si 0.72 -2.32 5.40; H -0.48 -1.78 6.11; H 0.36 -3.62 4.77; H 1.81 -2.54 6.38"}, {"imaginary_mode_cm-1": "73i", "enthalpy_over_the_free_reactants_at_298_K_kJ_mol": {"ωB97M-V": 171.2, "PW6B95-D3(BJ)": 176.3, "PBE0-D3(BJ)": 175.2, "r²SCAN-D4": 161.8, "range": "14.5 kJ/mol, 8% of their mean size", "signs": "agree"}, "of_which_zero_point_kJ_mol": 6.0, "entropy_at_298_K_J_mol_K": -253.2, "parting": ["Ru–C 2.46 Å, order 0.28; summed over that group's 5 donor atoms, 0.51", "Si–O 2.66 Å, order 0.12"], "forming": ["Ru–O 2.07 Å, order 0.53", "Si–C 1.88 Å, order 1.00"], "other_bonds_between_the_two": ["Ru–O 2.32 Å, order 0.15"], "charge_on_the_first_reactants_atoms_e": 0.23, "structure_Å": "Ru 0.00 0.00 0.00; C 0.87 -0.35 -1.86; H 0.17 -0.99 -2.42; H 0.97 0.57 -2.46; C 2.23 -1.04 -1.78; H 2.98 -0.42 -1.25; H 2.17 -2.00 -1.25; H 2.64 -1.23 -2.79; C -1.94 -2.35 1.13; H -2.03 -3.43 1.36; C -3.25 -1.64 1.01; H -4.00 -1.61 1.80; C -3.30 -0.96 -0.16; H -4.10 -0.31 -0.50; C -2.08 -1.25 -0.93; H -1.92 -0.97 -1.97; C -1.28 -2.09 -0.19; H -0.40 -2.62 -0.54; C -1.04 1.34 -0.78; O -1.66 2.17 -1.27; C 1.33 1.23 0.33; O 2.18 1.98 0.51; O 1.02 -1.52 0.96; H 1.87 -1.22 1.28; Si -1.07 -1.56 2.60; O 0.08 -2.43 3.34; Si 1.26 -3.45 2.78; H 1.41 -4.45 3.88; H 2.58 -2.80 2.63; H 0.83 -4.19 1.57; O -2.22 -1.42 3.77; Si -2.21 -1.83 5.36; H -3.50 -1.37 5.94; H -1.09 -1.17 6.07; H -2.11 -3.31 5.52; O -0.79 0.01 2.19; Si -1.54 1.40 2.70; H -0.72 2.53 2.21; H -2.91 1.47 2.14; H -1.59 1.43 4.18"}], "lowest_complexes_found": [{"what": "the reactants' complex", "enthalpy_over_the_free_reactants_at_298_K_kJ_mol": {"ωB97M-V": -34.5, "PW6B95-D3(BJ)": -36.8, "PBE0-D3(BJ)": -34.9, "r²SCAN-D4": -33.7, "range": "3.1 kJ/mol, 9% of their mean size", "signs": "agree"}, "entropy_at_298_K_J_mol_K": -206.1, "parting": ["Ru–C 2.24 Å, order 0.40; summed over that group's 5 donor atoms, 1.91", "Si–O 1.63 Å, order 1.29"], "forming": ["Ru–O 3.59 Å, order 0.00", "Si–C 4.08 Å, order 0.00"], "charge_on_the_first_reactants_atoms_e": 0.13}, {"what": "an intermediate with both the old and the new bonds", "enthalpy_over_the_free_reactants_at_298_K_kJ_mol": {"ωB97M-V": 123.8, "PW6B95-D3(BJ)": 122.7, "PBE0-D3(BJ)": 122.0, "r²SCAN-D4": 113.7, "range": "10.1 kJ/mol, 8% of their mean size", "signs": "agree"}, "entropy_at_298_K_J_mol_K": -252.4, "parting": ["Ru–C 2.59 Å, order 0.26; summed over that group's 5 donor atoms, 0.51", "Si–O 1.74 Å, order 0.95"], "forming": ["Ru–O 2.15 Å, order 0.28", "Si–C 1.92 Å, order 0.91"], "other_bonds_between_the_two": ["Ru–O 2.08 Å, order 0.25"], "charge_on_the_first_reactants_atoms_e": 0.22}]}], "rates": {"°C": [100, 200, 300, 400], "log10_rate_constant_cm3_per_molecule_and_s": {"ωB97M-V": [-48.1, -39.9, -34.9, -32.2], "PW6B95-D3(BJ)": [-46.8, -39.1, -35.2, -32.6], "PBE0-D3(BJ)": [-45.8, -38.8, -35.1, -32.5], "r²SCAN-D4": [-44.5, -37.4, -33.9, -31.5], "range": [3.6, 2.5, 1.3, 1.1]}, "ωB97M-V_log10_chance_per_collision": [-38.5, -30.3, -25.4, -22.7], "ωB97M-V_limited_at_300_°C_by": "a saddle", "ωB97M-V_tunnelling_factor_at_the_highest_saddle": [1.0, 1.0, 1.0, 1.0]}, "doubts": ["Some of these results are doubtful; see the notes after them."], "notes_on_the_results": {"doubts": ["The highest saddle is also held by another of the model's groups (Ru–O 2.32 Å, order 0.15). Unless that is a neighbouring group of the site itself, a surface may not offer it, so the saddle may lie too low."]}, "run_times": ["search over shapes, conformers and spins, with the learned potential OrbMol-v2, 3 runs (14 to 22 atoms): 70 to 219 s each on 4 vCPUs (AMD EPYC).", "ωB97X-D3(BJ) relaxations and vibrations, and single points in four functionals, in PySCF, 2 runs (14 to 22 atoms): 1,187 to 4,046 s each on 8 vCPUs (AMD EPYC).", "ωB97X-D3(BJ) relaxations and vibrations, and single points in four functionals, in PySCF, 2 runs (18 to 26 atoms): 841 to 2,479 s each on 16 vCPUs (AMD EPYC).", "search over shapes, conformers and spins, with the learned potential OrbMol-v2 (26 atoms): 172 s on 16 vCPUs (AMD EPYC).", "search for a reaction's path, with the learned potential OrbMol-v2, 3 runs (40 atoms): 3,031 to 4,685 s each on 16 vCPUs (AMD EPYC, Intel Xeon).", "ωB97X-D3(BJ) saddle search and vibrations, and single points in four functionals, in PySCF, 4 runs (40 atoms): 10,888 to 28,948 s each on 32 vCPUs (AMD EPYC).", "ωB97X-V saddle search and vibrations, and single points in four functionals, in PySCF (40 atoms): 22,742 s on 32 vCPUs (Intel Xeon).", "ωB97X-D3(BJ) relaxation of a complex, its vibrations, and single points in four functionals, in PySCF, 4 runs (40 atoms): 16,217 to 22,532 s each on 32 vCPUs (AMD EPYC, Intel Xeon)."]}